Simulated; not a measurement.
{"formula": "BaPtAl9", "space_group": "P6_3/mmc", "property": "Bader charges", "method": {"name": "r²SCAN, with Bader's analysis of the density", "program": "our DFT code", "known_error": "In our tests on over 100 crystals, our DFT code's and VASP's mean charges of an element differed by 0.01 e in the median, and by about 0.3 e at most, in perchlorates, where our DFT code's match a calculation with all the electrons."}, "notes": ["Sites are numbered by element in the order of the structure's list, and are given only where an element's atoms differ by 0.05 e or more.", "A Bader charge is not an oxidation state: in a salt it's usually smaller, and in an alloy it also counts how the atoms share the space.", "Our own script averages the atoms' charges, and gives any maximum of the density on a bond between two like atoms of a non-metal or metalloid to those atoms.", "Electrons between the atoms, as in an electride, count as an atom's unless the density has a maximum there.", "The values leave out spin–orbit coupling."], "values": {"mean_charges_e": {"Ba": 1.12, "Pt": -4.75, "Al": 0.4}, "charges_of_unlike_sites_e": {"Al1": 0.49, "Al2": 0.36}, "mean_basin_volumes_Å3": {"Ba": 26.1, "Pt": 38.5, "Al": 16.3}}, "structure": {"cell": {"a": 7.657, "c": 8.309}, "sites": [["Ba", "2b", 0, 0, 0.25], ["Pt", "2c", "1/3", "2/3", 0.25], ["Al", "6h", 0.5271, 0.0542, 0.25], ["Al", "12k", 0.2101, 0.4202, 0.007]], "relaxed_in": "r²SCAN", "starting_structure": "a guess, made by putting other elements into another crystal's structure, and relaxing or resizing it with learned potentials"}, "ground_state": {"method": "r²SCAN", "program": "our DFT code", "energy_above_hull_meV_per_atom": 7, "magnetic_order": "none"}, "run_times": {"this_property": ["Our DFT code, r²SCAN single point with Bader charges (22 atoms, 294 k-points): 15 s on 16 vCPUs (AMD EPYC)."]}}